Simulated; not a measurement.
{"material": "F-43m AlAs(110) on Pm-3m Na₃OCl(100)", "family": "junctions of semiconductors and insulators", "design": {"substrate": "Na3OCl", "film": "AlAs", "fit": 1}, "method": "One abrupt interface between two stoichiometric slabs in vacuum, at 0 K, with the film strained to the substrate. Indices are on the axes of each space group's standard setting. Each crystal was relaxed beforehand in r²SCAN+rVV10 in VASP. The learned potential PET-MAD ranked its faces and endings, and with D3 chose the arrangement, and but for magnetic metals and some other magnets set the film's thinning and inner displacements and each slab's far face, which DFT holds as they are. r²SCAN+rVV10 in our DFT code (PAW, 480 eV, dipole correction) relaxed up to 6 Å on each side of the interface, and the same atoms of each slab alone, for up to three pairs of endings. The values are those of the pair with the highest work of separation less the cost of its two cuts, which is the potential's less what the bare slabs gain in DFT. Band edges are those of the unstrained bulk crystals in HSE06, plus any spin–orbit shift from r²SCAN in VASP, lined up by the atoms' potentials in each slab's middle, and followed to the interface along any field there.", "check_against_measurements": {"summary": "The valence offsets were compared with published measurements on 103 pairs, whatever face was measured, and the conduction offsets on 40, many of them derived from measured gaps. They were 0.91 and 0.93 eV off (root mean square). Half of the valence offsets were within 0.38 eV, but 19 missed by over 1 eV, and the worst by 3.9 eV. Sorted afterwards, those with a face that is said to be made neutral by a partly filled plane, or with a warning of a field, did no better than predicting no change, and those with a gap of over 6 eV were about 1.2 eV off. The work and the dipole are unchecked. About a fifth of the library was added after this comparison: most of its magnets, ordered alloys and semimetals, every crystal of over 24 atoms, and those with Pr, Nd or a noble gas.", "properties": {"valence offset": {"bar": "missed, with a mean error in a change of 0.92 eV, against a bar of 0.35 and 1.76 for predicting no change", "least_change_taken_as_resolved": "0.95 eV"}, "conduction offset": {"bar": "missed, with a mean error in a change of 0.70 eV, against a bar of 0.35 and 1.42 for predicting no change", "least_change_taken_as_resolved": "0.95 eV"}}}, "known_limit": "Our DFT code often warns that a k-mesh, which is shifted off Γ, lacks the crystal's symmetry. For 107 bulk crystals with that warning, the HSE06 gaps were within 0.1 eV of VASP's. Its effect on the slabs is untested.", "warnings": ["Nothing tests how far the two crystals would react in time, or whether this interface could be grown. Other faces, endings or oxygen contents can give very different values."], "caution": "Some of these results are doubtful; see the notes after them.", "substrate": {"formula": "Na3OCl", "space_group": "Pm-3m", "lattice_lengths_A": [4.433, 4.433, 4.433], "face": "(100)", "cells_in_the_ending": 1, "outer_planes_before_relaxing": "Na₂O, NaCl at 2.2 Å", "on_the_relaxed_bare_face": "each element's outermost atom lies at a depth of 0.0 Å for Na, 0.0 Å for O and 2.2 Å for Cl", "hse06_gap_eV": 3.66, "r2scan_rvv10_gap_without_spin_orbit_coupling_eV": 2.75, "spin_orbit_coupling_included": false, "bare_ionisation_energy_eV": 5.37, "bare_electron_affinity_eV": 1.71}, "film": {"formula": "AlAs", "space_group": "F-43m", "lattice_lengths_A": [5.667, 5.667, 5.667], "face": "(110)", "cells_in_the_ending": 1, "outer_planes_before_relaxing": "AlAs, AlAs at 2.0 Å", "on_the_relaxed_bare_face": "each element's outermost atom lies at a depth of 0.0 Å for As and 0.7 Å for Al", "note": "The lattice lengths are the unstrained crystal's, and the bare levels the strained film's.", "hse06_gap_eV": 1.98, "r2scan_rvv10_gap_without_spin_orbit_coupling_eV": 1.76, "spin_orbit_coupling_included": true, "bare_ionisation_energy_eV": 5.83, "bare_electron_affinity_eV": 3.85}, "fit": "5 cells of AlAs(110) on 6 of Na₃OCl(100), with [1-11] along [012], in 117.9 Å² and 240 atoms; the film is strained by +4.9% and −1.1% in the plane and −1.5% along its normal", "values": {"valence_offset_eV": 1.21, "conduction_offset_eV": -0.47, "work_of_separation_J_per_m2": 1.58, "shortest_distance_across_A": 1.7, "interface_dipole_eV": 1.67, "alignment": "straddling (type I), with the lower conduction edge in AlAs and the higher valence edge in AlAs"}, "standard_errors": {}, "definitions": {"valence_offset_eV": "The film's valence edge less the substrate's.", "conduction_offset_eV": "The film's conduction edge less the substrate's.", "work_of_separation_J_per_m2": "The energy to part the interface into two relaxed slabs, with the film still strained.", "shortest_distance_across_A": "The shortest distance between an atom of the substrate and one of the film.", "interface_dipole_eV": "How far joining raises the film's levels against the substrate's, from where a common vacuum level puts them."}, "search": ["the learned potential PET-MAD, with D3's dispersion, relaxed 32 placings of 2 pairs of endings, and has a work of separation of 1.69 J/m² for this one", "Na₃OCl ends, before relaxing and in one cell of its face, in Na₂O, NaCl at 2.2 Å", "AlAs ends, before relaxing and in one cell of its face, in AlAs, AlAs at 2.0 Å"], "other_endings": ["in the same DFT with Na₃OCl ending in NaCl, Na₂O at 2.2 Å, which ranks 1.18 J/m² behind: valence offset +0.56 eV, conduction offset −1.12 eV, dipole +1.84 eV and work of separation 0.39 J/m², with a bare ionisation energy of 4.55 eV for Na₃OCl and Al–Cl nearest across (its joined cell's furthest atom, of Cl, moved 1.33 Å; less sure, for a rearranged joined cell)"], "bonding": "shortest distance across 1.70 Å (Al–O, the film's atom first); contacts within 1.17 times their covalent radii and 0.7 Å of both atoms' shortest: Al–O 3.4 per nm² at 1.70–1.76 Å, As–Na 13.6 per nm² at 2.72–3.25 Å, Al–Na 2.5 per nm² at 3.18–3.29 Å", "structure": {"cell_A": [[4.433, 8.865, 0.0], [-8.865, 8.865, 0.0], [0.0, 0.0, 51.84]], "symbols": "Na Cl Na Na O Na Cl Na Na O Na Cl Na Na O Na Cl Na Na O Na Cl Na Na O Na Cl Na Na O Na Cl Na Na O Na Cl Na Na O Na Cl Na Na O Na Cl Na Na O Na Cl Na Na O Na Cl Na Na O Na Cl Na Na O Na Cl Na Na O Na Cl Na Na O Na Cl Na Na O Na Cl Na Na O Na Cl Na Na O Na Cl Na Na O Na Cl Na Na O Na Cl Na Na O Na Cl Na Na O Na Cl Na Na O Na Cl Na Na O Na Cl Na Na O Na Cl Na Na O Na Cl Na Na O Na Cl Na Na O Na Cl Na Na O Na Cl Na Na O Al As Al As Al As Al As Al As Al As Al As Al As Al As Al As Al As Al As Al As Al As Al As Al As Al As Al As Al As Al As Al As Al As Al As Al As Al As Al As Al As Al As Al As Al As Al As Al As Al As Al As Al As Al As Al As Al As Al As Al As Al As Al As Al As Al As Al As", "substrate_atoms": 150, "positions_from_the_learned_potential_A": [[-2.22, 6.65, 6.76], [-0.01, 13.3, 6.86], [-4.43, 6.65, 8.95], [-2.23, 4.43, 8.96], [-2.22, 6.65, 8.94], [-2.22, 6.64, 11.16], [-4.44, 4.44, 11.16], [-4.43, 6.65, 13.37], [-2.22, 4.43, 13.37], [-2.22, 6.65, 13.37], [-2.22, 6.65, 15.59], [-4.43, 4.43, 15.59], [-4.43, 6.65, 17.8], [-2.22, 4.43, 17.8], [-2.22, 6.65, 17.8], [-2.22, 6.65, 20.02], [-4.43, 4.43, 20.02], [-4.43, 6.65, 22.23], [-2.22, 4.43, 22.23], [-2.22, 6.65, 22.23], [-2.59, 6.69, 24.52], [-4.39, 4.39, 24.29], [-4.99, 5.8, 26.71], [-1.76, 3.79, 26.68], [-2.65, 6.1, 27.28], [-2.22, 11.08, 6.76], [-4.44, 8.87, 6.86], [-4.43, 11.09, 8.95], [-2.23, 8.87, 8.96], [-2.22, 11.08, 8.94], [-2.22, 11.08, 11.16], [-4.44, 8.87, 11.16], [-4.43, 11.08, 13.37], [-2.22, 8.87, 13.37], [-2.22, 11.08, 13.37], [-2.22, 11.08, 15.59], [-4.43, 8.87, 15.59], [-4.43, 11.08, 17.8], [-2.22, 8.87, 17.8], [-2.22, 11.08, 17.8], [-2.22, 11.08, 20.02], [-4.43, 8.87, 20.02], [-4.43, 11.08, 22.23], [-2.22, 8.87, 22.23], [-2.22, 11.08, 22.23], [-2.03, 11.15, 24.38], [-4.0, 9.27, 24.43], [-3.89, 12.23, 26.77], [-2.07, 8.07, 28.2], [-2.14, 13.28, 27.53], [-6.65, 6.65, 6.76], [-4.44, 13.3, 6.86], [-4.43, 15.52, 8.95], [-2.23, 13.3, 8.96], [-6.65, 6.65, 8.94], [-2.22, 15.51, 11.16], [-4.44, 13.31, 11.16], [-4.43, 15.51, 13.37], [-2.22, 13.3, 13.37], [-6.65, 6.65, 13.37], [-6.65, 6.65, 15.59], [-4.43, 13.3, 15.59], [-4.43, 15.51, 17.8], [-2.22, 13.3, 17.8], [-6.65, 6.65, 17.8], [-6.65, 6.65, 20.02], [-4.43, 13.3, 20.02], [-4.43, 15.51, 22.23], [-2.22, 13.3, 22.23], [-6.65, 6.65, 22.23], [-2.49, 15.4, 24.41], [-4.58, 13.3, 24.32], [-8.36, 8.76, 26.44], [-2.95, 15.3, 27.94], [-6.53, 7.48, 26.23], [-6.65, 11.08, 6.76], [4.42, 8.87, 6.86], [-0.0, 2.22, 8.95], [-6.66, 8.87, 8.96], [-6.65, 11.08, 8.94], [-6.65, 11.08, 11.16], [-0.0, 0.01, 11.16], [-0.0, 2.22, 13.37], [-6.65, 8.87, 13.37], [-6.65, 11.08, 13.37], [-6.65, 11.08, 15.59], [0.0, 0.0, 15.59], [-0.0, 2.22, 17.8], [-6.65, 8.87, 17.8], [-6.65, 11.08, 17.8], [-6.65, 11.08, 20.02], [0.0, 0.0, 20.02], [-0.0, 2.22, 22.23], [-6.65, 8.87, 22.23], [-6.65, 11.08, 22.23], [-6.68, 11.19, 24.55], [4.33, 8.72, 23.88], [0.69, 2.47, 27.93], [-5.21, 9.05, 26.79], [-5.85, 11.5, 27.58], [2.22, 6.65, 6.76], [-0.01, 4.43, 6.86], [-0.0, 6.65, 8.95], [2.2, 4.43, 8.96], [2.22, 6.65, 8.94], [2.21, 6.64, 11.16], [-0.0, 4.44, 11.16], [0.0, 6.65, 13.37], [2.22, 4.43, 13.37], [2.22, 6.65, 13.37], [2.22, 6.65, 15.59], [-0.0, 4.43, 15.59], [0.0, 6.65, 17.8], [2.22, 4.43, 17.8], [2.22, 6.65, 17.8], [2.22, 6.65, 20.02], [-0.0, 4.43, 20.02], [0.0, 6.65, 22.23], [2.22, 4.43, 22.23], [2.22, 6.65, 22.23], [2.38, 6.69, 24.41], [0.17, 4.84, 24.6], [-0.35, 6.58, 26.58], [-6.39, 13.56, 28.11], [0.25, 8.29, 27.86], [-2.22, 2.22, 6.76], [-0.01, 8.87, 6.86], [-0.0, 11.09, 8.95], [2.2, 8.87, 8.96], [-2.22, 2.22, 8.94], [2.21, 11.08, 11.16], [-0.0, 8.87, 11.16], [0.0, 11.08, 13.37], [2.22, 8.87, 13.37], [-2.22, 2.22, 13.37], [-2.22, 2.22, 15.59], [-0.0, 8.87, 15.59], [0.0, 11.08, 17.8], [2.22, 8.87, 17.8], [-2.22, 2.22, 17.8], [-2.22, 2.22, 20.02], [-0.0, 8.87, 20.02], [0.0, 11.08, 22.23], [2.22, 8.87, 22.23], [-2.22, 2.22, 22.23], [2.5, 10.64, 24.55], [-0.07, 9.02, 24.51], [-0.5, 10.27, 27.19], [2.18, 9.7, 27.92], [-0.85, 1.76, 26.53], [-8.69, 8.84, 44.41], [0.71, 12.21, 45.08], [1.3, 11.01, 43.02], [-0.69, 1.7, 42.93], [-0.01, 0.35, 40.95], [0.66, 12.31, 40.98], [1.31, 11.0, 39.0], [-0.69, 1.69, 39.0], [-0.02, 0.36, 37.03], [0.64, 12.33, 37.03], [1.31, 11.0, 35.05], [-0.69, 1.69, 35.05], [0.0, 0.35, 33.14], [0.63, 12.36, 33.09], [1.21, 11.03, 31.12], [-0.75, 1.8, 31.21], [-8.69, 8.87, 29.95], [0.7, 12.14, 29.02], [-2.49, 5.3, 44.41], [-6.39, 8.66, 45.08], [-5.79, 7.47, 43.02], [-3.35, 7.02, 42.93], [-2.67, 5.67, 40.95], [-6.44, 8.77, 40.98], [-5.78, 7.45, 39.0], [-3.35, 7.01, 39.0], [-2.68, 5.68, 37.03], [-6.45, 8.79, 37.03], [-5.78, 7.45, 35.05], [-3.35, 7.01, 35.05], [-2.68, 5.7, 33.02], [-6.42, 8.77, 33.1], [-5.72, 7.38, 31.17], [-3.3, 6.93, 30.94], [-2.6, 5.42, 28.92], [-6.45, 8.76, 29.33], [-5.14, 10.62, 44.41], [-0.18, 5.12, 45.08], [0.42, 3.92, 43.02], [-6.01, 12.34, 42.93], [-5.33, 10.99, 40.95], [-0.23, 5.22, 40.98], [0.42, 3.91, 39.0], [-6.01, 12.33, 39.0], [-5.34, 11.0, 37.03], [-0.24, 5.24, 37.03], [0.42, 3.91, 35.05], [-6.01, 12.33, 35.05], [-5.33, 11.0, 33.08], [-0.24, 5.26, 33.11], [0.47, 3.97, 31.15], [-5.98, 12.36, 31.09], [-5.34, 10.91, 29.16], [-0.14, 5.12, 29.12], [1.06, 7.07, 44.41], [-2.84, 10.44, 45.08], [-2.24, 9.24, 43.02], [0.2, 8.8, 42.93], [0.87, 7.44, 40.95], [-2.89, 10.54, 40.98], [-2.24, 9.23, 39.0], [0.2, 8.79, 39.0], [0.87, 7.45, 37.03], [-2.9, 10.56, 37.03], [-2.24, 9.23, 35.05], [0.2, 8.79, 35.05], [0.87, 7.46, 33.1], [-2.92, 10.55, 33.08], [-2.3, 9.22, 31.11], [0.15, 8.8, 31.2], [0.78, 7.44, 29.27], [-2.93, 10.47, 29.09], [-1.6, 12.39, 44.41], [3.37, 6.89, 45.08], [-4.9, 14.56, 43.02], [-2.46, 14.12, 42.93], [-1.79, 12.76, 40.95], [3.32, 6.99, 40.98], [-4.9, 14.55, 39.0], [-2.46, 14.1, 39.0], [-1.79, 12.77, 37.03], [3.3, 7.01, 37.03], [-4.9, 14.55, 35.05], [-2.46, 14.1, 35.05], [-1.81, 12.78, 33.06], [3.31, 7.02, 33.07], [-4.87, 14.57, 31.09], [-2.44, 14.06, 31.04], [-1.73, 12.62, 29.06], [3.27, 7.09, 29.1]], "relaxed_positions_A": [[-2.22, 6.65, 6.76], [-0.01, 13.3, 6.86], [-4.43, 6.65, 8.95], [-2.23, 4.43, 8.96], [-2.22, 6.65, 8.94], [-2.22, 6.64, 11.16], [-4.44, 4.44, 11.16], [-4.43, 6.65, 13.37], [-2.22, 4.43, 13.37], [-2.22, 6.65, 13.37], [-2.22, 6.65, 15.59], [-4.43, 4.43, 15.59], [-4.43, 6.65, 17.8], [-2.22, 4.43, 17.8], [-2.22, 6.65, 17.8], [-2.22, 6.65, 20.02], [-4.43, 4.43, 20.02], [-4.43, 6.65, 22.23], [-2.22, 4.43, 22.23], [-2.22, 6.65, 22.23], [-2.58, 6.68, 24.5], [-4.35, 4.36, 24.35], [-4.98, 5.8, 26.7], [-1.77, 3.81, 26.67], [-2.66, 6.09, 27.33], [-2.22, 11.08, 6.76], [-4.44, 8.87, 6.86], [-4.43, 11.09, 8.95], [-2.23, 8.87, 8.96], [-2.22, 11.08, 8.94], [-2.22, 11.08, 11.16], [-4.44, 8.87, 11.16], [-4.43, 11.08, 13.37], [-2.22, 8.87, 13.37], [-2.22, 11.08, 13.37], [-2.22, 11.08, 15.59], [-4.43, 8.87, 15.59], [-4.43, 11.08, 17.8], [-2.22, 8.87, 17.8], [-2.22, 11.08, 17.8], [-2.22, 11.08, 20.02], [-4.43, 8.87, 20.02], [-4.43, 11.08, 22.23], [-2.22, 8.87, 22.23], [-2.22, 11.08, 22.23], [-2.0, 11.15, 24.38], [-3.96, 9.26, 24.49], [-3.88, 12.22, 26.77], [-2.1, 8.07, 28.2], [-2.14, 13.28, 27.57], [-6.65, 6.65, 6.76], [-4.44, 13.3, 6.86], [-4.43, 15.52, 8.95], [-2.23, 13.3, 8.96], [-6.65, 6.65, 8.94], [-2.22, 15.51, 11.16], [-4.44, 13.31, 11.16], [-4.43, 15.51, 13.37], [-2.22, 13.3, 13.37], [-6.65, 6.65, 13.37], [-6.65, 6.65, 15.59], [-4.43, 13.3, 15.59], [-4.43, 15.51, 17.8], [-2.22, 13.3, 17.8], [-6.65, 6.65, 17.8], [-6.65, 6.65, 20.02], [-4.43, 13.3, 20.02], [-4.43, 15.51, 22.23], [-2.22, 13.3, 22.23], [-6.65, 6.65, 22.23], [-2.49, 15.43, 24.42], [-4.58, 13.31, 24.38], [-8.38, 8.76, 26.44], [-2.95, 15.29, 27.95], [-6.53, 7.48, 26.27], [-6.65, 11.08, 6.76], [4.42, 8.87, 6.86], [-0.0, 2.22, 8.95], [-6.66, 8.87, 8.96], [-6.65, 11.08, 8.94], [-6.65, 11.08, 11.16], [-0.0, 0.01, 11.16], [0.0, 2.22, 13.37], [-6.65, 8.87, 13.37], [-6.65, 11.08, 13.37], [-6.65, 11.08, 15.59], [0.0, 0.0, 15.59], [0.0, 2.22, 17.8], [-6.65, 8.87, 17.8], [-6.65, 11.08, 17.8], [-6.65, 11.08, 20.02], [0.0, 0.0, 20.02], [0.0, 2.22, 22.23], [-6.65, 8.87, 22.23], [-6.65, 11.08, 22.23], [-6.7, 11.19, 24.52], [4.35, 8.73, 23.89], [0.69, 2.48, 27.91], [-5.22, 9.07, 26.8], [-5.84, 11.52, 27.64], [2.22, 6.65, 6.76], [-0.01, 4.43, 6.86], [-0.0, 6.65, 8.95], [2.2, 4.43, 8.96], [2.22, 6.65, 8.94], [2.21, 6.64, 11.16], [-0.0, 4.44, 11.16], [0.0, 6.65, 13.37], [2.22, 4.43, 13.37], [2.22, 6.65, 13.37], [2.22, 6.65, 15.59], [0.0, 4.43, 15.59], [0.0, 6.65, 17.8], [2.22, 4.43, 17.8], [2.22, 6.65, 17.8], [2.22, 6.65, 20.02], [0.0, 4.43, 20.02], [0.0, 6.65, 22.23], [2.22, 4.43, 22.23], [2.22, 6.65, 22.23], [2.37, 6.68, 24.41], [0.16, 4.84, 24.64], [-0.36, 6.63, 26.57], [-6.39, 13.6, 28.01], [0.23, 8.29, 27.9], [-2.22, 2.22, 6.76], [-0.01, 8.87, 6.86], [-0.0, 11.09, 8.95], [2.2, 8.87, 8.96], [-2.22, 2.22, 8.94], [2.21, 11.08, 11.16], [-0.0, 8.87, 11.16], [0.0, 11.08, 13.37], [2.22, 8.87, 13.37], [-2.22, 2.22, 13.37], [-2.22, 2.22, 15.59], [0.0, 8.87, 15.59], [0.0, 11.08, 17.8], [2.22, 8.87, 17.8], [-2.22, 2.22, 17.8], [-2.22, 2.22, 20.02], [0.0, 8.87, 20.02], [0.0, 11.08, 22.23], [2.22, 8.87, 22.23], [-2.22, 2.22, 22.23], [2.51, 10.64, 24.54], [-0.06, 8.98, 24.57], [-0.51, 10.28, 27.2], [2.16, 9.69, 27.92], [-0.87, 1.76, 26.56], [-8.69, 8.85, 44.46], [0.71, 12.22, 45.13], [1.31, 11.02, 43.08], [-0.69, 1.71, 42.98], [-0.01, 0.36, 41.01], [0.66, 12.32, 41.04], [1.31, 11.01, 39.05], [-0.68, 1.7, 39.05], [-0.02, 0.37, 37.08], [0.65, 12.34, 37.08], [1.31, 11.01, 35.1], [-0.68, 1.7, 35.1], [0.01, 0.36, 33.18], [0.63, 12.36, 33.14], [1.22, 11.03, 31.16], [-0.75, 1.8, 31.25], [-8.7, 8.88, 29.97], [0.7, 12.14, 29.07], [-2.48, 5.3, 44.46], [-6.38, 8.67, 45.13], [-5.78, 7.47, 43.08], [-3.35, 7.03, 42.98], [-2.67, 5.68, 41.01], [-6.43, 8.77, 41.04], [-5.78, 7.46, 39.05], [-3.34, 7.02, 39.05], [-2.68, 5.69, 37.08], [-6.45, 8.79, 37.08], [-5.78, 7.46, 35.1], [-3.34, 7.02, 35.1], [-2.69, 5.7, 33.07], [-6.42, 8.78, 33.15], [-5.72, 7.38, 31.2], [-3.3, 6.93, 30.98], [-2.59, 5.42, 28.95], [-6.45, 8.77, 29.35], [-5.14, 10.62, 44.46], [-0.18, 5.13, 45.13], [0.42, 3.93, 43.08], [-6.01, 12.35, 42.98], [-5.33, 11.0, 41.01], [-0.23, 5.23, 41.04], [0.43, 3.92, 39.05], [-6.0, 12.34, 39.05], [-5.34, 11.01, 37.08], [-0.24, 5.25, 37.08], [0.43, 3.92, 35.1], [-6.0, 12.34, 35.1], [-5.33, 11.01, 33.12], [-0.25, 5.26, 33.16], [0.47, 3.98, 31.19], [-5.98, 12.37, 31.14], [-5.34, 10.93, 29.2], [-0.14, 5.13, 29.15], [1.06, 7.08, 44.46], [-2.84, 10.44, 45.13], [-2.24, 9.25, 43.08], [0.2, 8.81, 42.98], [0.88, 7.45, 41.01], [-2.89, 10.55, 41.04], [-2.23, 9.23, 39.05], [0.2, 8.79, 39.05], [0.87, 7.46, 37.08], [-2.9, 10.57, 37.08], [-2.23, 9.23, 35.1], [0.2, 8.79, 35.1], [0.87, 7.46, 33.15], [-2.91, 10.56, 33.14], [-2.3, 9.22, 31.16], [0.15, 8.81, 31.24], [0.76, 7.44, 29.3], [-2.93, 10.48, 29.15], [-1.6, 12.4, 44.46], [3.37, 6.9, 45.13], [-4.9, 14.57, 43.08], [-2.46, 14.12, 42.98], [-1.78, 12.77, 41.01], [3.32, 7.0, 41.04], [-4.89, 14.55, 39.05], [-2.46, 14.11, 39.05], [-1.79, 12.78, 37.08], [3.31, 7.02, 37.08], [-4.89, 14.55, 35.1], [-2.46, 14.11, 35.1], [-1.81, 12.78, 33.1], [3.31, 7.02, 33.13], [-4.87, 14.57, 31.14], [-2.44, 14.07, 31.07], [-1.73, 12.62, 29.09], [3.26, 7.09, 29.16]], "largest_force_eV_per_A": 0.068}, "notes_on_the_results": {"warnings": ["The joined cell has rearranged, moving an atom of O in Na₃OCl by 2.9 Å, and another search could end elsewhere.", "The crystals have begun to react or mix, and the values include that. These atoms have lost at least half of their shortest bonds to their own crystal, and are bonded to the other: 2 Na of Na₃OCl (from O to As)."]}, "run_times": ["structure search with the learned potential PET-MAD and D3 (240 atoms): 982 s on 16 vCPUs (AMD EPYC).", "r²SCAN+rVV10 potentials and edges of a bulk crystal in our DFT code, 2 runs (2 to 5 atoms): 4 s each on 16 vCPUs (AMD EPYC).", "HSE06 band edges of a bulk crystal in our DFT code, 2 runs (2 to 5 atoms): 6 to 7 s each on 16 vCPUs (AMD EPYC).", "r²SCAN+rVV10 relaxation of a slab in our DFT code, 5 runs (90 to 240 atoms): 52 to 844 s each on 16 vCPUs (AMD EPYC).", "r²SCAN+rVV10 single point of a slab in our DFT code, 5 runs (90 to 240 atoms): 30 to 248 s each on 16 vCPUs (AMD EPYC, Intel Xeon)."]}